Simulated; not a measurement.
{"reaction": "RuCp2 + N2H4 → Ru(NH2NH)Cp + CpH", "what": "Protolysis in the gas: the NH2NH of N2H4 takes the place of Cp on Ru, and that leaves with its H.", "abbreviations": {"CpH": "cyclopentadiene, C5H6", "Cp": "cyclopentadienyl, C5H5"}, "about": "One reaction of two uncharged molecules in the gas. The first is a precursor for atomic layer or chemical vapour deposition, a fragment of one or the product of its earlier exchanges, and the other a co-reactant, etchant, by-product or radical that it may meet. Such reactions run where doses overlap, and are only analogues of those on a surface. The reaction was listed by rule, so the same pair may react faster in another way, and its molecules may never have been made. Each is taken as a monomer, though some, such as BH3 and many of Al's, dimerise. Formulas show which atoms are joined, and no multiple bonds.", "method": {"program": "PySCF 2.15.1, in Gaussian basis sets with density fitting. Elements beyond Kr have scalar-relativistic core potentials, and lighter ones no relativity.", "search": "The learned potential OrbMol-v2 searched each molecule's shapes, conformers and spins. It sought the path from random guesses with the bonds half made, and by drawing the free molecules together, and followed each saddle down on both sides. Isomers of one complex are taken to interconvert freely.", "structures": "The lowest few forms of each molecule and the lowest path's saddles were relaxed in ωB97X-D3(BJ), in def2-TZVP with def2-SVP on C and H. So were that path's intermediates, and the reactants' complex and the deepest one where the potential binds them by over 34 kJ/mol, in one whole spin. That functional also gave the harmonic vibrations (by finite differences), the dipoles, the Mayer bond orders and the Hirshfeld charges, whose free atoms are spherical, spin-restricted Hartree–Fock ones.", "energies": "Single points on those structures in def2-TZVPD, with no counterpoise correction. ωB97M-V is the main method, and each molecule has the spin that is lowest in it. Open shells are unrestricted, and so is a singlet saddle, pair's complex or molecule with a partly filled d shell, where ωB97X-D3(BJ) finds that lower. Those states were tested for stability only in that functional, from which the others start. The d⁰ molecules of Cr, Ru and Os were tested too, unless a doubt says otherwise, but are taken as open shells only where all four functionals prefer that by 8 kJ/mol or more, since exact exchange favours it. Other singlet molecules are restricted and untested. r²SCAN has no exact exchange, and usually puts barriers too low. Spin–orbit coupling is left out, but for the levels of free O, OH and halogen atoms, which are from separate first-order PBE0 runs in our DFT code.", "thermal_terms": "Ideal gases at 1 bar, of rigid rotors with unscaled harmonic vibrations, each in one conformer. The entropy of modes under about 100 cm⁻¹ is damped by Grimme's formula. All the methods share these terms.", "rates": "Transition-state theory from the free reactants over each saddle, with Eckart's tunnelling. That is in series with their meeting, as hard spheres 5 Å across, and with the products' parting, by detailed balance with such a meeting (or for a single product, with its falling apart at kT/h). They're forward rates, in the limit of high pressure, with any complex in a steady state. An error of 10 kJ/mol changes one eightfold at 300 °C. The shared entropies' error can be tenfold too, and isn't in the spread."}, "known_errors": ["Against measurements on small molecules, ωB97M-V missed three of our five marks. Its reaction enthalpies are off by 7 kJ/mol on average (8%) in 27 cases with no transition metal, which passed, and by 20 (24%) in 14 with one, which missed. Its 16 rates of abstraction are off threefold on average, which passed. Its 12 other rates are off twentyfold, and their changes between like cases by 106%, which missed. The worst are its only two of transition metals: Ti(NMe2)4 with NH3 is ten million times too slow, for no known reason, and Fe(CO)4 with H2, which changes spin, 20,000 times too fast. Its 20 activation energies are off by 7 kJ/mol (42%), which missed. In that order CCSD(T), which lacks that Ti case, is off by 6%, 16%, elevenfold, eightfold and 21%. Four more cases have no calculated rate. Nearly all the rates are of silanes and germanes, and none is of Mo, W, Ru, Rh or Ir, nor of an exchange between centres, a silylation, an addition to an oxo or a transfer of O.", "In 47 random cases with a rate, most of them small, a separate search from other random starts gave one over ten times higher in 1 (2%), by 300,000 times, and over ten times lower in 2.", "DFT refines only the potential's lowest saddle for a stage, unless that fails. "], "molecules": {"RuCp2": {"spin": "singlet", "reacting_bonds": ["Ru–C 2.17 Å, order 0.49; summed over that group's 5 donor atoms, 2.44"], "charges_e": ["Ru +0.30"], "dipole_D": 0.0, "symmetry_number": 10}, "N2H4": {"spin": "singlet", "reacting_bonds": ["H–N 1.02 Å, order 0.99"], "dipole_D": 2.04, "symmetry_number": 2}, "Ru(NH2NH)Cp": {"spin": "singlet", "reacting_bonds": ["Ru–N 1.89 Å, order 0.69; summed over that group's 2 donor atoms, 1.05"], "charges_e": ["Ru +0.26"], "dipole_D": 2.78, "symmetry_number": 1}, "CpH": {"spin": "singlet", "reacting_bonds": ["H–C 1.11 Å, order 0.92"], "dipole_D": 0.49, "symmetry_number": 2}}, "reaction_enthalpy_at_298_K_kJ_mol": {"ωB97M-V": 233.7, "PW6B95-D3(BJ)": 235.0, "PBE0-D3(BJ)": 232.1, "r²SCAN-D4": 217.1, "range": "17.9 kJ/mol, 8% of their mean size", "signs": "agree"}, "of_which_zero_point_kJ_mol": -6.5, "ωB97M-V_reaction_free_energy_at_1_bar_kJ_mol": {"100 °C": 215.2, "200 °C": 210.6, "300 °C": 206.1, "400 °C": 201.6}, "paths": [{"whole_spin": "singlet", "tries": 221, "path": "The lowest found. A lower one may exist.", "stages": [{"saddle_between": "the reactants' complex and the products' complex, by descents on the potential, whose saddle is like this one", "imaginary_mode_cm-1": "1542i", "enthalpy_over_the_free_reactants_at_298_K_kJ_mol": {"ωB97M-V": 195.7, "PW6B95-D3(BJ)": 196.7, "PBE0-D3(BJ)": 175.2, "r²SCAN-D4": 154.5, "range": "42.2 kJ/mol, 23% of their mean size", "signs": "agree"}, "of_which_zero_point_kJ_mol": -9.6, "entropy_at_298_K_J_mol_K": -157.9, "parting": ["Ru–C 2.34 Å, order 0.44; summed over that group's 5 donor atoms, 0.93", "H–N 1.31 Å, order 0.36"], "forming": ["Ru–N 2.06 Å, order 0.51; summed over that group's 2 donor atoms, 0.94", "H–C 1.40 Å, order 0.54"], "charge_on_the_first_reactants_atoms_e": -0.15, "structure_Å": "Ru 0.00 0.00 0.00; C 2.24 1.02 -2.07; H 2.48 1.03 -3.14; C 1.97 -0.23 -1.36; H 1.75 -1.18 -1.85; C 2.34 -0.06 -0.01; H 2.49 -0.87 0.71; C 2.97 1.25 0.12; H 3.37 1.66 1.04; C 2.94 1.87 -1.11; H 3.33 2.87 -1.32; C -1.98 -0.73 0.42; H -2.92 -0.26 0.13; C -1.24 -1.70 -0.36; H -1.51 -2.09 -1.34; C -0.10 -2.09 0.42; H 0.66 -2.80 0.11; C -0.14 -1.39 1.68; H 0.58 -1.48 2.49; C -1.29 -0.55 1.66; H -1.59 0.13 2.46; N -0.22 1.52 -1.37; H -1.11 1.86 -1.72; H 0.93 1.49 -2.00; N 0.09 2.09 -0.11; H -0.62 2.71 0.26; H 1.02 2.52 -0.12"}], "lowest_complexes_found": [{"what": "the products' complex", "enthalpy_over_the_free_reactants_at_298_K_kJ_mol": {"ωB97M-V": 127.4, "PW6B95-D3(BJ)": 133.4, "PBE0-D3(BJ)": 115.5, "r²SCAN-D4": 93.0, "range": "40.4 kJ/mol, 34% of their mean size", "signs": "agree"}, "entropy_at_298_K_J_mol_K": -156.2, "parting": ["Ru–C 2.13 Å, order 0.67; summed over that group's 5 donor atoms, 1.40", "H–N 2.42 Å, order 0.00"], "forming": ["Ru–N 2.05 Å, order 0.52; summed over that group's 2 donor atoms, 1.25", "H–C 1.10 Å, order 0.91"], "charge_on_the_first_reactants_atoms_e": -0.01}]}], "rates": {"°C": [100, 200, 300, 400], "log10_rate_constant_cm3_per_molecule_and_s": {"ωB97M-V": [-42.1, -36.1, -32.2, -29.4], "PW6B95-D3(BJ)": [-42.2, -36.2, -32.2, -29.4], "PBE0-D3(BJ)": [-39.6, -33.8, -30.3, -27.8], "r²SCAN-D4": [-37.3, -31.6, -28.4, -26.2], "range": [4.9, 4.6, 3.8, 3.2]}, "ωB97M-V_log10_chance_per_collision": [-32.7, -26.8, -22.9, -20.1], "ωB97M-V_limited_at_300_°C_by": "a saddle", "ωB97M-V_tunnelling_factor_at_the_highest_saddle": [1.0, 1.0, 1.0, 1.0]}, "doubts": ["Some of these results are doubtful; see the notes after them."], "notes_on_the_results": {"doubts": ["On the potential the singlet saddle's descent towards the reactants stops in a strained form, about 160 kJ/mol over them. The way between the two wasn't sought, so the barrier may be higher."]}, "run_times": ["search over shapes, conformers and spins, with the learned potential OrbMol-v2, 4 runs (6 to 21 atoms): 16 to 160 s each on 4 vCPUs (AMD EPYC).", "ωB97X-D3(BJ) relaxations and vibrations, and single points in four functionals, in PySCF, 2 runs (16 to 21 atoms): 1,878 to 2,139 s each on 8 vCPUs (AMD EPYC, Intel Xeon).", "ωB97X-D3(BJ) relaxations and vibrations, and single points in four functionals, in PySCF, 2 runs (6 to 11 atoms): 35 to 154 s each on 4 vCPUs (AMD EPYC).", "search for a reaction's path, with the learned potential OrbMol-v2, 2 runs (27 atoms): 1,527 to 2,202 s each on 16 vCPUs (AMD EPYC).", "ωB97X-D3(BJ) saddle search and vibrations, and single points in four functionals, in PySCF (27 atoms): 2,504 s on 16 vCPUs (AMD EPYC).", "ωB97X-D3(BJ) relaxation of a complex, its vibrations, and single points in four functionals, in PySCF (27 atoms): 3,093 s on 16 vCPUs (AMD EPYC)."]}